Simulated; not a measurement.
{"material": "P-3m1 GeSb₄Te₇(0001) on R-3m CdCN₂(01-12)", "family": "junctions of semiconductors and insulators", "design": {"substrate": "CdCN2", "film": "GeSb4Te7", "fit": 1}, "method": "Our DFT code. r²SCAN+rVV10 with PAW at 480 eV and a dipole correction, on two stoichiometric slabs that meet at one interface, in vacuum. A metal's slab is about 12 Å thick, and another's about 18 to 22 Å, or less in the densest crystals. The learned potential PET-MAD, with D3, thins the strained film, relaxes each slab's far face, and searches the placings of a few stored endings. It moves a magnetic metal, and some other magnets, only as a whole, and those thin as a usual metal does. For up to three pairs of endings, DFT then relaxes up to 6 Å on each side of the interface, with the rest of the film rigid, and the same atoms of each slab alone. The values are those of the pair with the highest work of separation less the cost of its two cuts, which is the potential's less what the bare slabs gain in DFT. Band edges are the unstrained bulk crystals' in HSE06, plus spin–orbit shifts from r²SCAN in VASP where an element is as heavy as Cu (in a magnet, only with Se, Br, Te or I). They are lined up by the atoms' potentials in each slab's middle, and followed to the interface along any field there. Where a metal's carriers enter r²SCAN's own bands, they are read just behind the relaxed atoms. The crystals were relaxed once beforehand in VASP's r²SCAN+rVV10, and PET-MAD ranked their faces.", "check_against_measurements": {"summary": "The valence offsets were compared with published measurements on 103 pairs, whatever face was measured, and the conduction offsets on 40, many of them derived from measured gaps. They were 0.91 and 0.93 eV off (root mean square). Half of the valence offsets were within 0.38 eV, but 19 missed by over 1 eV, and the worst by 3.9 eV. Sorted afterwards, those with a face that is said to be made neutral by a partly filled plane, or with a warning of a field, did no better than predicting no change, and those with a gap of over 6 eV were about 1.2 eV off. The work and the dipole are unchecked. About a fifth of the library was added after this comparison: most of its magnets, ordered alloys and semimetals, every crystal of over 24 atoms, and those with Pr, Nd or a noble gas.", "properties": {"valence offset": {"bar": "missed, with a mean error in a change of 0.92 eV, against a bar of 0.35 and 1.76 for predicting no change", "least_change_taken_as_resolved": "0.95 eV"}, "conduction offset": {"bar": "missed, with a mean error in a change of 0.70 eV, against a bar of 0.35 and 1.42 for predicting no change", "least_change_taken_as_resolved": "0.95 eV"}}}, "known_limit": "Our DFT code often warns that a k-mesh, which is shifted off Γ, lacks the crystal's symmetry. For 107 bulk crystals with that warning, the HSE06 gaps were within 0.1 eV of VASP's. Its effect on the slabs is untested.", "no_result": "The band edges of bulk GeSb₄Te₇ couldn't be calculated, so no DFT was run on the interface. The electrons did not reach self-consistency.", "run_times": ["r²SCAN+rVV10 potentials and edges of a bulk crystal in our DFT code, 2 runs (4 to 12 atoms): 4 to 17 s each on 16 vCPUs (AMD EPYC).", "HSE06 band edges of a bulk crystal in our DFT code, 2 runs (4 to 12 atoms): 6 to 36 s each on 16 vCPUs (AMD EPYC).", "structure search with the learned potential PET-MAD and D3 (172 atoms): 489 s on 16 vCPUs (AMD EPYC)."]}